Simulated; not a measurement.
{"formula": "PtTi4S8", "space_group": "C2/m", "property": "plasma frequency and Fermi velocity", "method": {"name": "r²SCAN", "program": "The DFT code and BoltzTraP2 26.3.1", "known_error": "In our tests on 28 metals, its plasma frequencies missed the measured ones by 13% in the median and were mostly too high, most of all in the magnets Fe and FeSn, at 1.7 and 2.6 times the measured."}, "notes": ["BoltzTraP2 interpolated the bands from 242 irreducible k-points. The sums over the Fermi surface are at 300 K, without spin–orbit coupling. The plasma frequency is Drude's, unscreened. All electrons are taken to have one mean free path λ, which isn't calculated. Correlations that make electrons heavier are left out."], "structure": {"cell": {"a": 11.62, "b": 6.881, "c": 8.194, "beta": 133.85}, "sites": [["Pt", "2a", 0, 0, 0], ["Ti", "4h", 0, 0.2598, 0.5], ["Ti", "4i", 0.2606, 0, 0.0036], ["S", "4i", 0.0308, 0, 0.3284], ["S", "4i", 0.4592, 0, 0.6686], ["S", "8j", 0.212, 0.2477, 0.1713]], "relaxed_in": "r²SCAN", "starting_structure": "a guess, made by putting other elements into another crystal's structure, and relaxing or resizing it with learned potentials"}, "values": {"plasma_frequency_eV": 1.93, "rms_fermi_velocity_1e5_m_per_s": 3.39, "resistivity_times_mean_free_path_1e-16_ohm_m2": 48.1, "lowest_plasma_frequency_eV": 1.54, "highest_plasma_frequency_eV": 2.44, "resistivity_times_mean_free_path_along_best_axis_1e-16_ohm_m2": 33.1, "resistivity_times_mean_free_path_along_worst_axis_1e-16_ohm_m2": 67.1}, "ground_state": {"method": "r²SCAN", "program": "dft", "energy_above_hull_meV_per_atom": 37, "magnetic_order": "none"}, "notes_on_the_results": {"notes": ["The plasma frequency is 2.44 eV along c, 1.68 normal to the bc plane and 1.54 along b, with a root mean square of 1.93. On their own k-mesh, these sums have 0.23 states per eV and atom at the Fermi level.", "The resistivity times λ is 33.1 × 10⁻¹⁶ Ω m² at 2° from c, 57.8 at 2° from the normal to the bc plane and 67.1 along b, with a harmonic mean of 48.1."]}, "run_times": {"this_property": ["r²SCAN single point with band energies, 3 runs (13 atoms, 192 k-points): from 13 s (bands at 100 k-points) to 20 s (bands at 320 k-points) on 16 vCPUs (AMD EPYC), summing to 50 s.", "BoltzTraP2, band interpolation and Boltzmann transport, 2 runs (13 atoms, 5 bands): 3 s (100 irreducible k-points) and 4 s (242 irreducible k-points) on 4 vCPUs (AMD EPYC).", "Together these used 14 vCPU-minutes."]}}